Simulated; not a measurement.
{"material": "P2₁/m ZrSe₃(001) on Pnma YAlO₃(001)", "family": "junctions of semiconductors and insulators", "design": {"substrate": "YAlO3", "film": "ZrSe3", "fit": 1}, "method": "One abrupt interface between two stoichiometric slabs in vacuum, at 0 K, with the film strained to the substrate. Indices are on the axes of each space group's standard setting. Each crystal was relaxed beforehand in r²SCAN+rVV10 in VASP. The learned potential PET-MAD ranked its faces and endings, and with D3 chose the arrangement, and but for magnetic metals and some other magnets set the film's thinning and inner displacements and each slab's far face, which DFT holds as they are. r²SCAN+rVV10 in our DFT code (PAW, 480 eV, dipole correction) relaxed up to 6 Å on each side of the interface, and the same atoms of each slab alone, for up to three pairs of endings. The values are those of the pair with the highest work of separation less the cost of its two cuts, which is the potential's less what the bare slabs gain in DFT. Band edges are those of the unstrained bulk crystals in HSE06, plus any spin–orbit shift from r²SCAN in VASP, lined up by the atoms' potentials in each slab's middle, and followed to the interface along any field there.", "check_against_measurements": {"summary": "The valence offsets were compared with published measurements on 103 pairs, whatever face was measured, and the conduction offsets on 40, many of them derived from measured gaps. They were 0.91 and 0.93 eV off (root mean square). Half of the valence offsets were within 0.38 eV, but 19 missed by over 1 eV, and the worst by 3.9 eV. Sorted afterwards, those with a face that is said to be made neutral by a partly filled plane, or with a warning of a field, did no better than predicting no change, and those with a gap of over 6 eV were about 1.2 eV off. The work and the dipole are unchecked. About a fifth of the library was added after this comparison: most of its magnets, ordered alloys and semimetals, every crystal of over 24 atoms, and those with Pr, Nd or a noble gas.", "properties": {"valence offset": {"bar": "missed, with a mean error in a change of 0.92 eV, against a bar of 0.35 and 1.76 for predicting no change", "least_change_taken_as_resolved": "0.95 eV"}, "conduction offset": {"bar": "missed, with a mean error in a change of 0.70 eV, against a bar of 0.35 and 1.42 for predicting no change", "least_change_taken_as_resolved": "0.95 eV"}}}, "warnings": ["Nothing tests how far the two crystals would react in time, or whether this interface could be grown. Other faces, endings or oxygen contents can give very different values."], "substrate": {"formula": "YAlO3", "space_group": "Pnma", "lattice_lengths_A": [5.308, 7.359, 5.168], "face": "(001)", "cells_in_the_ending": 1, "outer_planes_before_relaxing": "O₂, O at 0.6 Å, Y₂Al₂ at 1.1 Å, O at 1.5 Å", "on_the_relaxed_bare_face": "each element's outermost atom lies at a depth of 0.0 Å for O, 0.8 Å for Y and 1.0 Å for Al", "hse06_gap_eV": 7.36, "r2scan_rvv10_gap_without_spin_orbit_coupling_eV": 6.24, "spin_orbit_coupling_included": true, "bare_ionisation_energy_eV": 7.68, "bare_electron_affinity_eV": 0.32}, "film": {"formula": "ZrSe3", "space_group": "P2_1/m", "lattice_lengths_A": [5.418, 3.761, 9.544], "face": "(001)", "cells_in_the_ending": 1, "outer_planes_before_relaxing": "Se₂, Zr at 1.7 Å, Se at 2.6 Å", "on_the_relaxed_bare_face": "each element's outermost atom lies at a depth of 0.0 Å for Se and 1.7 Å for Zr", "note": "The lattice lengths are the unstrained crystal's, and the bare levels the strained film's.", "hse06_gap_eV": 0.95, "r2scan_rvv10_gap_without_spin_orbit_coupling_eV": 0.56, "spin_orbit_coupling_included": true, "bare_ionisation_energy_eV": 5.62, "bare_electron_affinity_eV": 4.67}, "fit": "2 cells of ZrSe₃(001) on 1 of YAlO₃(001), with [100] along [100], in 39.1 Å² and 118 atoms; the film is strained by −2.0% and −2.2% in the plane and +2.1% along its normal", "values": {"valence_offset_eV": 1.51, "conduction_offset_eV": -4.9, "work_of_separation_J_per_m2": 0.48, "shortest_distance_across_A": 3.23, "interface_dipole_eV": -0.56, "alignment": "straddling (type I), with the lower conduction edge in ZrSe₃ and the higher valence edge in ZrSe₃"}, "standard_errors": {}, "definitions": {"valence_offset_eV": "The film's valence edge less the substrate's.", "conduction_offset_eV": "The film's conduction edge less the substrate's.", "work_of_separation_J_per_m2": "The energy to part the interface into two relaxed slabs, with the film still strained.", "shortest_distance_across_A": "The shortest distance between an atom of the substrate and one of the film.", "interface_dipole_eV": "How far joining raises the film's levels against the substrate's, from where a common vacuum level puts them."}, "search": ["the learned potential PET-MAD, with D3's dispersion, relaxed 48 placings of 2 pairs of endings, and has a work of separation of 0.62 J/m² for this one", "YAlO₃ ends, before relaxing and in one cell of its face, in O₂, O at 0.6 Å, Y₂Al₂ at 1.1 Å, O at 1.5 Å", "ZrSe₃ ends, before relaxing and in one cell of its face, in Se₂, Zr at 1.7 Å, Se at 2.6 Å"], "other_endings": ["in the same DFT with YAlO₃ ending in O, O at 0.5 Å, O at 1.1 Å, Y₂Al₂ at 1.5 Å (the cut goes through a plane of O₂, and leaves it partly filled, with O), which ranks 0.25 J/m² behind: valence offset +2.27 eV, conduction offset −4.14 eV, dipole −0.31 eV and work of separation 0.37 J/m², with a bare ionisation energy of 8.20 eV for YAlO₃ and Se–O nearest across (its joined cell's furthest atom, of O, moved 0.95 Å)"], "bonding": "shortest distance across 3.23 Å (Se–O, the film's atom first); contacts within 1.17 times their covalent radii and 0.7 Å of both atoms' shortest: Se–Y 5.1 per nm² at 3.27–3.29 Å", "structure": {"cell_A": [[5.308, 0.0, 0.0], [0.0, 7.359, 0.0], [0.0, 0.0, 60.48]], "symbols": "O O O Y Al Al Y O O O O O O Y Al Al Y O O O O O O Y Al Al Y O O O O O O Y Al Al Y O O O O O O Y Al Al Y O O O O O O Y Al Al Y O O O O O O Y Al Al Y O O O Se Se Zr Se Se Zr Se Se Se Se Zr Se Se Zr Se Se Se Se Zr Se Se Zr Se Se Se Se Zr Se Se Zr Se Se Se Se Zr Se Se Zr Se Se Se Se Zr Se Se Zr Se Se", "substrate_atoms": 70, "positions_from_the_learned_potential_A": [[1.72, 3.55, 7.55], [1.72, 0.13, 7.55], [0.02, 5.52, 8.09], [2.77, 1.84, 8.38], [0.16, 7.31, 8.51], [0.16, 3.72, 8.51], [2.43, 5.52, 8.36], [5.1, 1.84, 8.58], [3.79, 3.95, 9.47], [3.79, 7.08, 9.48], [1.08, 3.96, 10.06], [1.08, 7.08, 10.06], [2.51, 1.84, 10.6], [5.02, 5.52, 10.94], [2.66, 0.0, 11.03], [2.66, 3.68, 11.03], [0.25, 1.84, 11.08], [2.79, 5.52, 11.45], [4.21, 3.34, 12.1], [4.21, 0.34, 12.1], [1.57, 3.35, 12.57], [1.57, 0.33, 12.57], [0.11, 5.52, 13.19], [2.93, 1.84, 13.55], [0.0, 0.0, 13.62], [0.0, 3.68, 13.62], [2.38, 5.52, 13.68], [5.2, 1.84, 14.04], [3.75, 4.0, 14.68], [3.75, 7.04, 14.68], [1.1, 4.0, 15.13], [1.1, 7.04, 15.13], [2.54, 1.84, 15.77], [5.03, 5.52, 16.14], [2.65, 0.0, 16.2], [2.65, 3.68, 16.2], [0.28, 1.84, 16.26], [2.77, 5.52, 16.63], [4.21, 3.36, 17.27], [4.21, 0.32, 17.27], [1.56, 3.36, 17.72], [1.56, 0.32, 17.72], [0.11, 5.52, 18.35], [2.93, 1.84, 18.72], [0.0, 0.0, 18.78], [0.0, 3.68, 18.78], [2.38, 5.52, 18.84], [5.2, 1.84, 19.21], [3.73, 4.01, 19.8], [3.73, 7.03, 19.8], [1.11, 4.01, 20.3], [1.11, 7.03, 20.3], [2.53, 1.84, 20.94], [5.03, 5.52, 21.28], [2.66, 0.01, 21.38], [2.66, 3.68, 21.38], [0.31, 1.84, 21.47], [2.77, 5.52, 21.8], [4.28, 3.46, 22.26], [4.28, 0.22, 22.26], [1.57, 3.37, 22.98], [1.58, 0.31, 22.98], [0.21, 5.52, 23.7], [2.84, 1.84, 24.26], [5.16, 0.03, 23.82], [5.16, 3.65, 23.82], [2.52, 5.52, 24.03], [5.19, 1.84, 24.19], [3.66, 3.85, 24.84], [3.66, 7.2, 24.84], [1.54, 3.69, 52.93], [4.5, 3.67, 52.93], [0.36, 5.52, 51.27], [3.02, 5.52, 50.27], [0.36, 3.68, 49.26], [3.02, 3.68, 48.27], [4.2, 5.41, 46.61], [1.86, 5.62, 46.57], [0.31, 3.58, 43.3], [3.28, 3.78, 43.26], [4.46, 5.52, 41.6], [1.8, 5.52, 40.61], [4.46, 3.68, 39.59], [1.81, 3.68, 38.6], [2.99, 5.41, 36.94], [0.65, 5.62, 36.9], [4.41, 3.58, 33.63], [2.07, 3.78, 33.6], [3.25, 5.52, 31.94], [0.6, 5.52, 30.94], [3.25, 3.68, 29.92], [0.6, 3.69, 28.93], [1.66, 5.51, 27.11], [4.63, 5.53, 27.43], [1.54, 0.01, 52.93], [4.5, 7.35, 52.93], [0.36, 1.84, 51.27], [3.02, 1.84, 50.27], [0.36, 7.36, 49.26], [3.02, 7.35, 48.27], [4.2, 1.73, 46.61], [1.86, 1.95, 46.57], [0.31, 7.26, 43.3], [3.28, 0.1, 43.26], [4.46, 1.84, 41.6], [1.8, 1.84, 40.61], [4.46, 0.0, 39.59], [1.81, 7.35, 38.6], [2.99, 1.73, 36.94], [0.65, 1.95, 36.9], [4.41, 7.26, 33.63], [2.07, 0.1, 33.6], [3.25, 1.84, 31.94], [0.6, 1.84, 30.94], [3.25, 7.36, 29.93], [0.6, 7.35, 28.93], [1.72, 1.83, 27.16], [4.66, 1.85, 27.41]], "relaxed_positions_A": [[1.72, 3.55, 7.55], [1.72, 0.13, 7.55], [0.02, 5.52, 8.09], [2.77, 1.84, 8.38], [0.16, 7.31, 8.51], [0.16, 3.72, 8.51], [2.43, 5.52, 8.36], [5.1, 1.84, 8.58], [3.79, 3.95, 9.47], [3.79, 7.08, 9.48], [1.08, 3.96, 10.06], [1.08, 7.08, 10.06], [2.51, 1.84, 10.6], [5.02, 5.52, 10.94], [2.66, 0.0, 11.03], [2.66, 3.68, 11.03], [0.25, 1.84, 11.08], [2.79, 5.52, 11.45], [4.21, 3.34, 12.1], [4.21, 0.34, 12.1], [1.57, 3.35, 12.57], [1.57, 0.33, 12.57], [0.11, 5.52, 13.19], [2.93, 1.84, 13.55], [0.0, 0.0, 13.62], [0.0, 3.68, 13.62], [2.38, 5.52, 13.68], [5.2, 1.84, 14.04], [3.75, 4.0, 14.68], [3.75, 7.04, 14.68], [1.1, 4.0, 15.13], [1.1, 7.04, 15.13], [2.54, 1.84, 15.77], [5.03, 5.52, 16.14], [2.65, 0.0, 16.2], [2.65, 3.68, 16.2], [0.28, 1.84, 16.26], [2.77, 5.52, 16.63], [4.21, 3.36, 17.27], [4.21, 0.32, 17.27], [1.56, 3.36, 17.72], [1.56, 0.32, 17.72], [0.11, 5.52, 18.35], [2.93, 1.84, 18.72], [0.0, 0.0, 18.78], [0.0, 3.68, 18.78], [2.38, 5.52, 18.84], [5.2, 1.84, 19.21], [3.74, 4.01, 19.83], [3.74, 7.03, 19.83], [1.1, 4.0, 20.31], [1.1, 7.04, 20.31], [2.53, 1.84, 20.96], [5.04, 5.52, 21.3], [2.65, 0.0, 21.38], [2.65, 3.68, 21.38], [0.3, 1.84, 21.44], [2.78, 5.52, 21.8], [4.24, 3.42, 22.32], [4.24, 0.26, 22.32], [1.55, 3.4, 22.96], [1.55, 0.28, 22.96], [0.21, 5.52, 23.76], [2.87, 1.84, 24.13], [5.16, 0.04, 23.86], [5.16, 3.64, 23.86], [2.54, 5.52, 24.02], [5.26, 1.84, 24.28], [3.64, 3.83, 24.86], [3.64, 7.21, 24.86], [1.54, 3.69, 52.99], [4.51, 3.67, 52.99], [0.37, 5.52, 51.33], [3.02, 5.52, 50.32], [0.37, 3.68, 49.32], [3.02, 3.68, 48.32], [4.2, 5.41, 46.66], [1.87, 5.63, 46.62], [0.31, 3.58, 43.35], [3.28, 3.78, 43.32], [4.46, 5.52, 41.66], [1.81, 5.52, 40.67], [4.47, 3.68, 39.64], [1.81, 3.68, 38.66], [3.0, 5.41, 37.0], [0.66, 5.63, 36.96], [4.41, 3.58, 33.69], [2.07, 3.78, 33.65], [3.26, 5.52, 31.99], [0.61, 5.52, 31.0], [3.25, 3.68, 29.98], [0.6, 3.68, 28.98], [1.68, 5.53, 27.18], [4.64, 5.52, 27.48], [1.54, 0.01, 52.99], [4.51, 7.35, 52.99], [0.37, 1.84, 51.33], [3.02, 1.84, 50.32], [0.37, 7.36, 49.32], [3.02, 7.36, 48.32], [4.2, 1.73, 46.66], [1.87, 1.95, 46.62], [0.31, 7.26, 43.35], [3.28, 0.11, 43.32], [4.46, 1.84, 41.66], [1.81, 1.84, 40.67], [4.47, 0.0, 39.64], [1.81, 7.36, 38.66], [3.0, 1.73, 37.0], [0.66, 1.95, 36.96], [4.41, 7.26, 33.69], [2.07, 0.11, 33.65], [3.26, 1.84, 31.99], [0.6, 1.84, 31.0], [3.25, 7.36, 29.98], [0.6, 7.36, 28.98], [1.72, 1.85, 27.22], [4.68, 1.84, 27.45]], "largest_force_eV_per_A": 0.011}, "run_times": ["structure search with the learned potential PET-MAD and D3 (118 atoms): 426 s on 16 vCPUs (Intel Xeon).", "r²SCAN+rVV10 potentials and edges of a bulk crystal in our DFT code, 2 runs (8 to 20 atoms): 10 to 11 s each on 16 vCPUs (AMD EPYC).", "HSE06 band edges of a bulk crystal in our DFT code, 2 runs (8 to 20 atoms): 8 to 9 s each on 16 vCPUs (AMD EPYC).", "r²SCAN+rVV10 relaxation of a slab in our DFT code, 5 runs (48 to 118 atoms): 38 to 788 s each on 16 vCPUs (AMD EPYC, Intel Xeon).", "r²SCAN+rVV10 single point of a slab in our DFT code, 5 runs (48 to 118 atoms): 29 to 199 s each on 16 vCPUs (AMD EPYC, Intel Xeon)."]}